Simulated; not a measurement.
{"property": "ideal tensile strength", "host": "CoSn", "host_structure": "CoSn-type", "load": "tension along [1 0 -1 0]", "series": ["Ideal strengths of CoSn-type CoSn", "The ideal strength of CoSn-type crystals in tension along [1 0 -1 0]"], "definition": "The crystal is stretched along [1 0 -1 0], which is z, with its atoms and the other five stresses relaxed. The x axis is along [-1 2 -1 0]. The ideal strength is the first peak of the true stress against the engineering strain, along a path that keeps the cell's periodicity and the symmetry that the load leaves. It is an upper bound for a crystal with no defects, and real ones usually fail far below it.", "method": "r²SCAN, PBEsol and RPBE each relaxed the crystal and followed its own path, in VASP 6.6.1 (a patched build), in a cell of 6 atoms with 972 k-points and Methfessel–Paxton smearing of 0.2 eV. All values are from plane waves to 600 eV and the PAW datasets Co_sv_GW and Sn_d_GW. Stresses were corrected for the basis's Pulay stress. An optimiser of ours relaxed whatever the load's symmetry leaves free, until what was left should change the stress by about 1% or 0.02 GPa, though a point, even the peak, can be some 6% high where the crystal is about to give way. The highest point was then nudged, within that symmetry, and relaxed again more tightly. A fall of under 2% or 0.12 GPa isn't counted as a peak. The peak is the highest calculated point, so its strain can be off by half a step, and its stress can be about 2% low. The runs had no spin. r²SCAN's path was tested near its highest stress, and further back if it was unstable there. The test took the phonons by finite displacements (Phonopy), at the 6 wavevectors of a supercell of 36 atoms with 64 k-points, and long waves in every direction from the elastic constants under that stress. It misses instabilities at other wavevectors, and any that has healed by that strain. Wavevectors are in the conventional cell's reciprocal vectors. A long wave's stiffness isn't given where a phonon at Γ is imaginary. There is no spin–orbit coupling, zero-point motion or temperature.", "known_errors": "On the cases calculated so far, the main method missed its check against published measurements, most of them taken from abstracts or at second hand: the limit in tension should be at least the strength of the best whiskers, nanowires and sheets, and was 2.4 times that at the median of 31 axes. But it was over 10% below in 5, mostly fcc metals along [1 1 0], whose measurements are themselves doubtful. Over all, the order was right in 84% of the pairs whose measurements differ by over 30%. In a sample of cases, a finer k-mesh with less smearing moved most peaks by under 1%, but several metals' by up to 7%. Where a curve pauses, the mesh can also decide whether that pause counts as the first peak, and so change the value severalfold. Single points in a second code, our DFT code, on the same structures gave most peak stresses within 2%, and all over 1 GPa within 6%. A metal's first slope is less certain than its peak. ", "doubts": ["Some of these results are doubtful; see the notes after them."], "peak_stress_GPa": {"r2SCAN": 20.0, "PBEsol": 19.0, "RPBE": 15.6}, "agreement": "The methods span 4.4 GPa, or 24% of their mean size.", "strain_at_the_peak_percent": {"r2SCAN": 20.0, "PBEsol": 20.0, "RPBE": 20.0}, "how_the_path_ends": {"r2SCAN, PBEsol and RPBE": "The stress passes through a smooth peak."}, "earlier_instability": "In r²SCAN the path becomes unstable at about 6.2% strain and 10.5 GPa, which is 52% of its highest stress, by a soft phonon at Γ. Beyond that the crystal would leave this path. It may fail there, or turn into a less symmetric form that carries more, which wasn't followed.", "peak_stress_over_modulus_under_this_load_r2SCAN": 0.098, "unstrained_crystal": {"space_group": "P6/mmm (191)", "conventional_cell_to_which_the_indices_refer": {"r2SCAN": {"a_ang": 5.246, "c_ang": 4.181, "gamma": 120.0}, "PBEsol": {"a_ang": 5.222, "c_ang": 4.167, "gamma": 120.0}, "RPBE": {"a_ang": 5.341, "c_ang": 4.264, "gamma": 120.0}}, "modulus_under_this_load_from_the_elastic_constants_r2SCAN_GPa": 204, "the_same_from_a_parabola_through_the_path's_first_three_points_r2SCAN_GPa": 203, "structure_r2SCAN": {"cell_ang": [[-2.623, 0.0, 4.543], [5.246, 0.0, 0.0], [0.0, 4.181, 0.0]], "atoms_ang": ["Co -1.311 0.000 2.272", "Co 2.623 0.000 0.000", "Co 1.311 0.000 2.272", "Sn 0.000 0.000 0.000", "Sn 2.623 2.090 1.514", "Sn 0.000 2.090 3.029"]}}, "path_r2SCAN": {"columns": ["strain_percent", "stress_GPa", "energy_meV_per_atom", "volume_change_percent", "strain_along_x_percent", "strain_along_y_percent", "the_Co–Sn_bond_that_stretches_most_ang"], "rows": ["0.0 | 0.0 | 0.0 | 0.0 | 0.0 | 0.0 | 2.623", "1.0 | 1.98 | 1.0 | 0.5 | -0.4 | -0.1 | 2.64", "2.5 | 4.76 | 6.2 | 1.2 | -0.9 | -0.4 | 2.667", "5.0 | 8.85 | 23.4 | 2.5 | -1.6 | -0.7 | 2.712", "7.5 | 12.3 | 50.0 | 3.9 | -2.3 | -1.1 | 2.758", "10.0 | 15.3 | 84.2 | 5.3 | -2.8 | -1.5 | 2.805", "12.5 | 17.6 | 124.7 | 6.6 | -3.4 | -1.9 | 2.852", "15.0 | 19.1 | 169.5 | 8.0 | -3.8 | -2.3 | 2.901", "17.5 | 19.9 | 216.6 | 9.2 | -4.3 | -2.9 | 2.95", "20.0 | 20.0 | 264.3 | 10.3 | -4.8 | -3.4 | 2.998", "22.5 | 19.5 | 311.0 | 11.2 | -5.4 | -4.0 | 3.047"]}, "tests_of_stability_r2SCAN": {"columns": ["strain_percent", "lowest_phonon", "stiffness_of_the_softest_long_wave_GPa"], "rows": ["5.0 | 1.05 THz at Γ | 57.0", "7.5 | 1.13i THz at Γ | –", "10.0 | 1.83i THz at Γ | –", "17.5 | 2.75i THz at Γ | –"]}, "path_PBEsol_strain_percent_and_stress_GPa": "0.0 0.0; 1.0 1.96; 2.5 4.72; 5.0 8.85; 7.5 12.4; 10.0 15.2; 12.5 17.2; 15.0 18.4; 17.5 18.9; 20.0 19.0; 22.5 18.8; 25.0 18.1", "path_RPBE_strain_percent_and_stress_GPa": "0.0 0.0; 1.0 1.64; 2.5 3.94; 5.0 7.41; 7.5 10.3; 10.0 12.7; 12.5 14.3; 15.0 15.2; 17.5 15.6; 20.0 15.6; 22.5 15.3; 25.0 14.7", "at_the_highest_stress_r2SCAN": {"space_group": "Cmmm (65)", "stresses_xx_yy_zz_yz_xz_xy_GPa_tension_positive": [0.0, 0.02, 20.0, 0.0, 0.0, 0.0], "bonds_in_the_cell_with_their_lengths_unstrained_and_here_ang": ["4 Co–Co: 2.62 to 3.00", "4 Co–Sn: 2.62 to 3.00", "1 Sn–Sn: 3.03 to 3.45", "2 Sn–Sn: 3.03 to 3.20", "4 Co–Sn: 2.58 to 2.66", "8 Co–Sn: 2.58 to 2.58", "2 Co–Co: 2.62 to 2.50", "2 Co–Sn: 2.62 to 2.50"], "structure": {"cell_ang": [[-2.496, 0.0, 5.452], [4.992, 0.0, 0.0], [0.0, 4.038, 0.0]], "atoms_ang": ["Co -1.248 0.000 2.726", "Co 2.496 0.000 0.000", "Co 1.248 0.000 2.726", "Sn 0.000 0.000 0.000", "Sn 2.496 2.019 1.726", "Sn 0.000 2.019 3.725"]}}, "notes_on_the_results": {"doubts": ["At the highest stress, r²SCAN has a state with moments of up to 1.48 μB that is 99.8 meV an atom lower. On the same structure its stress is about 12.1 GPa, against 20.0 without spin."]}, "run_times": ["r²SCAN relaxation of the crystal, in VASP (6 atoms): 855 s on 32 vCPUs (AMD EPYC).", "r²SCAN relaxations along the path, in VASP, 2 runs (6 atoms): 1,109 to 1,207 s each on 32 vCPUs (AMD EPYC).", "r²SCAN single point at the peak, and a trial of moments, in VASP (6 atoms): 951 s on 32 vCPUs (AMD EPYC).", "r²SCAN phonons and stiffness of the unstrained crystal, in VASP (36 atoms): 24,338 s on 32 vCPUs (AMD EPYC).", "r²SCAN phonons and stiffness of the strained crystal, in VASP, 4 runs (36 atoms): 18,654 to 27,104 s each on 32 vCPUs (AMD EPYC, Intel Xeon).", "PBEsol relaxation of the crystal, in VASP (6 atoms): 140 s on 32 vCPUs (AMD EPYC).", "PBEsol relaxations along the path, in VASP (6 atoms): 1,166 s on 32 vCPUs (Intel Xeon).", "RPBE relaxation of the crystal, in VASP (6 atoms): 189 s on 32 vCPUs (Intel Xeon).", "RPBE relaxations along the path, in VASP (6 atoms): 1,113 s on 32 vCPUs (Intel Xeon)."]}